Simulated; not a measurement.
{"formula": "RaAg6F12", "space_group": "R-3m", "property": "magnetic ground state among collinear orders", "method": {"name": "r²SCAN", "program": "dft", "known_error": "On insulators without a U in our tests, it told rightly whether a magnet has a net moment or is an antiferromagnet in 124 of 135, missed measured ordered moments by 0.4 μB on average, and gave an order to 9 of 22 that really have none."}, "notes": ["The moments are spins alone, and a site's is that within a sphere whose radius is about 0.4 of its atom's shortest bond.", "A label such as F1 counts that element's sites, in the structure's order.", "The values with spin–orbit coupling rest on a further run, with no atom moved and the spins started along c. All the others leave it out.", "Nearly all the compounds of Ra from which the hull is built are copies of like elements' compounds, so a missing competing phase is likelier than usual."], "caution": "Some of these results are doubtful; see the notes after them.", "structure": {"cell": {"a": 11.239, "c": 7.732}, "sites": [["Ag", "18h", 0.1247, 0.8753, 0.6534], ["Ra", "3a", 0, 0, 0], ["F", "18f", 0.2512, 0, 0], ["F", "18h", 0.0833, 0.9167, 0.3268]], "relaxed_in": "r²SCAN", "starting_structure": "a guess, made by putting other elements into another crystal's structure, with its cell estimated from like compounds, by learned potentials and a fit to DFT's volumes"}, "values": {"magnetic_order": "antiferromagnetic", "kind_of_order_is_decided_in_this_method": true, "net_moment_μB_per_formula_unit": 0.0, "site_moments_μB": {"Ag": [0.3, -0.3, 0.12, -0.12], "F1": [0.03, -0.03, 0.0], "F2": [0.04, -0.04]}, "with_spin_orbit": {"sizes_of_spin_moments_μB": {"Ag": {"from": 0.12, "to": 0.29}}}, "without_it_on_the_same_k_points": {"sizes_of_spin_moments_μB": {"Ag": {"from": 0.12, "to": 0.3}}}, "list_of_orders": [{"order": "the ground state's order (spins opposed in all of the Ag–Ag pairs at 3.22 Å)", "energy_meV_per_magnetic_atom": -7.7}, {"order": "spins opposed in all of the Ag–Ag pairs at 3.22 Å, 1/3 at 3.41 Å, 1/3 at 4.07 Å and 2/3 at 4.19 Å", "energy_meV_per_magnetic_atom": -7.2}, {"order": "spins opposed in all of the Ag–Ag pairs at 3.22 Å, none at 3.41 Å, none at 4.07 Å and all at 4.19 Å", "energy_meV_per_magnetic_atom": -7.2}, {"order": "no moments", "energy_meV_per_magnetic_atom": 0}]}, "ground_state": {"method": "r²SCAN", "program": "dft", "energy_above_hull_meV_per_atom": 10}, "notes_on_the_results": {"notes": ["By their coarse meshes of k-points, the list's energies can be several meV off.", "Spins are opposed in all of the Ag–Ag pairs at 3.23 Å. The spins form alternating (012) layers, 3.6 Å apart.", "This is the lowest state found from 12 collinear starts. The list's distances and energies, per magnetic atom, are from rougher runs with fewer k-points, on the structure relaxed from parallel spins. With the two compared states relaxed and with the full k-points, this state lies 12.9 meV per magnetic atom below the state without moments. The atoms that count as magnetic here are 1/3 of the Ag.", "In its magnetic order, a distortion strains the crystal by up to 0.4% and shifts atoms by up to 0.03 Å, which is averaged out in the structure that is given. Before that averaging, 1/3 of Ag has 5 F (4 at 2.12 and 1 at 2.64 Å) and 2/3 has 5 F (3 at 2.16, 1 at 2.17 and 1 at 2.65 Å).", "The ground state's band edges weren't searched for again with spin–orbit coupling, so its gap with that may be too wide.", "Without a U, the gap in r²SCAN of a compound with moments on an open d shell can be several times too narrow."]}}